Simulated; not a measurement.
{"material": "Pnnm FeAs₂(010) on P2₁/c La₂Si₂O₇(001)", "family": "junctions of semiconductors and insulators", "design": {"substrate": "La2Si2O7", "film": "FeAs2", "fit": 1}, "method": "One abrupt interface between two stoichiometric slabs in vacuum, at 0 K, with the film strained to the substrate. Indices are on the axes of each space group's standard setting. Each crystal was relaxed beforehand in r²SCAN+rVV10 in VASP. The learned potential PET-MAD ranked its faces and endings, and with D3 chose the arrangement, and but for magnetic metals and some other magnets set the film's thinning and inner displacements and each slab's far face, which DFT holds as they are. r²SCAN+rVV10 in our DFT code (PAW, 480 eV, dipole correction) relaxed up to 6 Å on each side of the interface, and the same atoms of each slab alone, for up to three pairs of endings. The values are those of the pair with the highest work of separation less the cost of its two cuts, which is the potential's less what the bare slabs gain in DFT. Band edges are those of the unstrained bulk crystals in HSE06, plus any spin–orbit shift from r²SCAN in VASP, lined up by the atoms' potentials in each slab's middle, and followed to the interface along any field there.", "check_against_measurements": {"summary": "The valence offsets were compared with published measurements on 103 pairs, whatever face was measured, and the conduction offsets on 40, many of them derived from measured gaps. They were 0.91 and 0.93 eV off (root mean square). Half of the valence offsets were within 0.38 eV, but 19 missed by over 1 eV, and the worst by 3.9 eV. Sorted afterwards, those with a face that is said to be made neutral by a partly filled plane, or with a warning of a field, did no better than predicting no change, and those with a gap of over 6 eV were about 1.2 eV off. The work and the dipole are unchecked. About a fifth of the library was added after this comparison: most of its magnets, ordered alloys and semimetals, every crystal of over 24 atoms, and those with Pr, Nd or a noble gas.", "properties": {"valence offset": {"bar": "missed, with a mean error in a change of 0.92 eV, against a bar of 0.35 and 1.76 for predicting no change", "least_change_taken_as_resolved": "0.95 eV"}, "conduction offset": {"bar": "missed, with a mean error in a change of 0.70 eV, against a bar of 0.35 and 1.42 for predicting no change", "least_change_taken_as_resolved": "0.95 eV"}}}, "warnings": ["FeAs₂ is taken to have no magnetic order, and so has no spin here, whether or not r²SCAN would give it a moment.", "Only those faces of La₂Si₂O₇ that have small cells were tried, so it may have one of lower energy.", "Nothing tests how far the two crystals would react in time, or whether this interface could be grown. Other faces, endings or oxygen contents can give very different values."], "caution": "Some of these results are doubtful; see the notes after them.", "substrate": {"formula": "La2Si2O7", "space_group": "P2_1/c", "lattice_lengths_A": [5.424, 8.746, 14.177], "face": "(001)", "cells_in_the_ending": 1, "outer_planes_before_relaxing": "LaO₂, SiO at 0.9 Å, LaO₂ at 2.1 Å, O₂ at 2.4 Å", "on_the_relaxed_bare_face": "each element's outermost atom lies at a depth of 0.0 Å for O, 1.0 Å for La and 1.1 Å for Si", "hse06_gap_eV": 6.95, "r2scan_rvv10_gap_without_spin_orbit_coupling_eV": 5.57, "spin_orbit_coupling_included": true, "bare_ionisation_energy_eV": 7.47, "bare_electron_affinity_eV": 0.52}, "film": {"formula": "FeAs2", "space_group": "Pnnm", "lattice_lengths_A": [5.241, 5.952, 2.864], "face": "(010)", "cells_in_the_ending": 1, "outer_planes_before_relaxing": "As, Fe at 0.8 Å, As at 1.6 Å, As at 3.0 Å", "on_the_relaxed_bare_face": "each element's outermost atom lies at a depth of 0.0 Å for As and 1.0 Å for Fe", "note": "The lattice lengths are the unstrained crystal's, and the bare levels the strained film's.", "hse06_gap_eV": 1.32, "r2scan_rvv10_gap_without_spin_orbit_coupling_eV": 0.52, "spin_orbit_coupling_included": true, "bare_ionisation_energy_eV": 5.88, "bare_electron_affinity_eV": 4.56}, "fit": "3 cells of FeAs₂(010) on 1 of La₂Si₂O₇(001), with [100] along [100], in 47.4 Å² and 138 atoms; the film is strained by +3.5% and +1.8% in the plane and −0.7% along its normal", "values": {"valence_offset_eV": 3.32, "conduction_offset_eV": -2.3, "work_of_separation_J_per_m2": 0.64, "shortest_distance_across_A": 1.96, "interface_dipole_eV": 1.73, "alignment": "straddling (type I), with the lower conduction edge in FeAs₂ and the higher valence edge in FeAs₂"}, "standard_errors": {}, "definitions": {"valence_offset_eV": "The film's valence edge less the substrate's.", "conduction_offset_eV": "The film's conduction edge less the substrate's.", "work_of_separation_J_per_m2": "The energy to part the interface into two relaxed slabs, with the film still strained.", "shortest_distance_across_A": "The shortest distance between an atom of the substrate and one of the film.", "interface_dipole_eV": "How far joining raises the film's levels against the substrate's, from where a common vacuum level puts them."}, "search": ["the learned potential PET-MAD, with D3's dispersion, relaxed 32 placings of 2 pairs of endings, and has a work of separation of 0.89 J/m² for this one", "La₂Si₂O₇ ends, before relaxing and in one cell of its face, in LaO₂, SiO at 0.9 Å, LaO₂ at 2.1 Å, O₂ at 2.4 Å", "FeAs₂ ends, before relaxing and in one cell of its face, in As, Fe at 0.8 Å, As at 1.6 Å, As at 3.0 Å"], "other_endings": ["in the same DFT with La₂Si₂O₇ ending in LaO, O at 0.4 Å, SiO at 1.2 Å, LaO₂ at 2.4 Å, which ranks 0.09 J/m² behind: valence offset +2.35 eV, conduction offset −3.28 eV, dipole +1.72 eV and work of separation 0.66 J/m², with a bare ionisation energy of 6.51 eV for La₂Si₂O₇ and As–O nearest across (its joined cell's furthest atom, of O, moved 0.54 Å; less sure, for next to no gap in the joined cell and states deep in a bare slab's gap)"], "bonding": "shortest distance across 1.96 Å (As–O, the film's atom first); contacts within 1.17 times their covalent radii and 0.7 Å of both atoms' shortest: As–O 2.1 per nm² at 1.96 Å, Fe–O 2.1 per nm² at 2.30 Å, Fe–La 2.1 per nm² at 3.01 Å, As–La 6.3 per nm² at 3.24–3.42 Å", "structure": {"cell_A": [[5.424, 0.0, 0.0], [0.0, 8.746, 0.0], [0.0, 0.0, 57.6]], "symbols": "O O La Si O O La O O O Si Si O O O La O O Si La O O O O La Si O O La O O O Si Si O O O La O O Si La O O O O La Si O O La O O O Si Si O O O La O O Si La O O As Fe As As Fe As As Fe As As Fe As As Fe As As Fe As As Fe As As Fe As As Fe As As Fe As As Fe As As Fe As As Fe As As Fe As As Fe As As Fe As As Fe As As Fe As As Fe As As Fe As As Fe As As Fe As As Fe As As Fe As", "substrate_atoms": 66, "positions_from_the_learned_potential_A": [[0.54, 3.92, 7.92], [3.5, 3.25, 7.29], [1.68, 2.15, 7.83], [4.41, 4.22, 8.24], [4.05, 5.78, 8.27], [1.25, 6.98, 9.44], [4.32, 7.54, 9.53], [0.1, 1.23, 9.51], [4.15, 3.62, 9.78], [2.94, 1.24, 9.74], [4.28, 2.06, 10.21], [1.47, 6.64, 10.98], [2.85, 7.35, 11.49], [1.41, 5.08, 11.46], [0.22, 7.45, 11.71], [1.46, 0.93, 11.75], [4.53, 1.91, 11.79], [1.96, 2.87, 12.88], [1.58, 4.43, 12.95], [4.2, 7.08, 13.63], [2.81, 5.11, 13.76], [0.22, 4.67, 13.83], [2.73, 0.29, 13.92], [0.14, 0.74, 13.99], [4.17, 2.7, 14.12], [1.37, 0.06, 14.8], [0.98, 7.25, 14.87], [3.78, 6.43, 15.93], [1.49, 5.32, 15.99], [2.77, 3.1, 16.12], [1.54, 0.69, 16.3], [0.18, 3.02, 16.38], [1.55, 2.23, 16.8], [4.07, 6.52, 17.52], [0.01, 5.73, 17.94], [4.07, 8.06, 18.02], [2.84, 5.65, 18.2], [4.12, 3.43, 18.33], [1.83, 2.32, 18.39], [4.63, 1.5, 19.45], [4.24, 8.68, 19.51], [1.44, 6.04, 20.2], [0.05, 8.01, 20.33], [2.88, 8.45, 20.4], [5.39, 4.08, 20.49], [2.8, 3.64, 20.56], [1.41, 1.67, 20.69], [4.04, 4.29, 21.39], [3.67, 5.85, 21.47], [1.09, 6.83, 22.5], [4.15, 7.82, 22.54], [5.42, 1.28, 22.64], [4.19, 3.64, 22.88], [2.81, 1.35, 22.94], [4.2, 2.1, 23.38], [1.31, 6.68, 24.08], [2.73, 7.34, 24.54], [1.05, 5.13, 24.51], [0.14, 7.63, 24.78], [1.34, 1.16, 24.91], [4.49, 1.85, 24.93], [1.7, 3.11, 26.08], [1.07, 4.58, 26.06], [4.11, 6.89, 26.58], [2.06, 5.71, 26.77], [5.07, 4.76, 26.8], [4.4, 7.35, 50.31], [2.79, 0.05, 49.44], [1.02, 7.35, 48.77], [3.71, 0.06, 47.37], [0.01, 7.35, 46.61], [1.72, 0.06, 45.8], [4.46, 7.35, 44.48], [2.72, 0.05, 43.67], [1.0, 7.35, 42.87], [3.71, 0.06, 41.52], [0.01, 7.34, 40.72], [1.74, 0.06, 39.92], [4.46, 7.35, 38.57], [2.72, 0.05, 37.76], [1.0, 7.35, 36.96], [3.71, 0.06, 35.61], [0.01, 7.34, 34.81], [1.74, 0.06, 34.01], [4.41, 7.35, 32.71], [2.71, 0.07, 31.87], [0.97, 7.38, 31.17], [3.69, 0.13, 29.72], [0.07, 7.65, 29.08], [1.67, 0.11, 27.96], [4.4, 1.52, 50.31], [2.79, 2.97, 49.44], [1.02, 1.52, 48.77], [3.71, 2.97, 47.37], [0.01, 1.51, 46.61], [1.72, 2.97, 45.8], [4.46, 1.51, 44.48], [2.72, 2.97, 43.67], [1.0, 1.52, 42.87], [3.71, 2.97, 41.52], [0.01, 1.51, 40.72], [1.74, 2.98, 39.92], [4.46, 1.51, 38.57], [2.72, 2.97, 37.76], [1.0, 1.52, 36.96], [3.71, 2.97, 35.61], [0.01, 1.51, 34.81], [1.74, 2.98, 34.01], [4.42, 1.51, 32.69], [2.72, 2.97, 31.86], [0.97, 1.5, 31.13], [3.81, 2.93, 29.75], [0.07, 1.49, 29.05], [1.71, 2.84, 28.35], [4.4, 4.43, 50.31], [2.79, 5.88, 49.44], [1.02, 4.43, 48.77], [3.71, 5.89, 47.37], [0.01, 4.43, 46.61], [1.72, 5.89, 45.8], [4.46, 4.43, 44.48], [2.72, 5.89, 43.67], [1.0, 4.43, 42.87], [3.71, 5.89, 41.52], [0.01, 4.43, 40.72], [1.74, 5.89, 39.92], [4.46, 4.43, 38.57], [2.72, 5.89, 37.76], [1.0, 4.43, 36.96], [3.71, 5.89, 35.61], [0.01, 4.43, 34.81], [1.74, 5.89, 34.01], [4.43, 4.42, 32.68], [2.73, 5.89, 31.85], [0.97, 4.37, 31.1], [3.89, 5.94, 29.75], [0.07, 4.27, 28.93], [1.6, 5.97, 28.66]], "relaxed_positions_A": [[0.54, 3.92, 7.92], [3.5, 3.25, 7.29], [1.68, 2.15, 7.83], [4.41, 4.22, 8.24], [4.05, 5.78, 8.27], [1.25, 6.98, 9.44], [4.32, 7.54, 9.53], [0.1, 1.23, 9.51], [4.15, 3.62, 9.78], [2.94, 1.24, 9.74], [4.28, 2.06, 10.21], [1.47, 6.64, 10.98], [2.85, 7.35, 11.49], [1.41, 5.08, 11.46], [0.22, 7.45, 11.71], [1.46, 0.93, 11.75], [4.53, 1.91, 11.79], [1.96, 2.87, 12.88], [1.58, 4.43, 12.95], [4.2, 7.08, 13.63], [2.81, 5.11, 13.76], [0.22, 4.67, 13.83], [2.73, 0.29, 13.92], [0.14, 0.74, 13.99], [4.17, 2.7, 14.12], [1.37, 0.06, 14.8], [0.98, 7.25, 14.87], [3.78, 6.43, 15.93], [1.49, 5.32, 15.99], [2.77, 3.1, 16.12], [1.54, 0.69, 16.3], [0.18, 3.02, 16.38], [1.55, 2.23, 16.8], [4.07, 6.52, 17.52], [0.01, 5.73, 17.94], [4.07, 8.06, 18.02], [2.84, 5.65, 18.2], [4.12, 3.43, 18.33], [1.83, 2.32, 18.39], [4.63, 1.5, 19.45], [4.24, 8.68, 19.51], [1.44, 6.04, 20.2], [0.05, 8.01, 20.33], [2.88, 8.45, 20.4], [5.39, 4.08, 20.49], [2.8, 3.64, 20.56], [1.41, 1.67, 20.69], [4.04, 4.29, 21.39], [3.66, 5.85, 21.47], [1.06, 6.79, 22.49], [4.16, 7.82, 22.53], [5.42, 1.28, 22.63], [4.19, 3.65, 22.89], [2.8, 1.36, 22.95], [4.2, 2.1, 23.39], [1.31, 6.65, 24.07], [2.71, 7.37, 24.51], [1.13, 5.08, 24.51], [0.13, 7.58, 24.77], [1.33, 1.12, 24.91], [4.5, 1.84, 24.94], [1.7, 3.08, 26.17], [1.08, 4.56, 26.06], [4.09, 6.89, 26.56], [2.05, 5.7, 26.79], [5.06, 4.77, 26.75], [4.4, 7.36, 50.36], [2.79, 0.07, 49.48], [1.02, 7.36, 48.82], [3.7, 0.07, 47.42], [0.01, 7.36, 46.66], [1.71, 0.07, 45.85], [4.45, 7.36, 44.53], [2.72, 0.07, 43.72], [0.99, 7.36, 42.92], [3.7, 0.07, 41.57], [0.01, 7.35, 40.77], [1.74, 0.07, 39.96], [4.45, 7.36, 38.62], [2.72, 0.07, 37.81], [0.99, 7.36, 37.01], [3.7, 0.07, 35.66], [0.01, 7.35, 34.86], [1.74, 0.07, 34.05], [4.41, 7.37, 32.75], [2.7, 0.09, 31.91], [0.96, 7.4, 31.19], [3.69, 0.12, 29.76], [0.08, 7.72, 29.09], [1.69, 0.12, 27.97], [4.4, 1.53, 50.36], [2.79, 2.98, 49.48], [1.02, 1.53, 48.82], [3.7, 2.98, 47.42], [0.01, 1.53, 46.66], [1.71, 2.98, 45.85], [4.45, 1.53, 44.53], [2.72, 2.98, 43.72], [0.99, 1.53, 42.92], [3.7, 2.98, 41.57], [0.01, 1.52, 40.77], [1.74, 2.99, 39.96], [4.45, 1.53, 38.62], [2.72, 2.98, 37.81], [0.99, 1.53, 37.01], [3.7, 2.98, 35.66], [0.01, 1.52, 34.86], [1.74, 2.99, 34.05], [4.41, 1.52, 32.73], [2.71, 2.99, 31.86], [0.97, 1.5, 31.15], [3.83, 2.96, 29.75], [0.07, 1.48, 29.06], [1.69, 2.87, 28.42], [4.4, 4.44, 50.36], [2.79, 5.9, 49.48], [1.02, 4.44, 48.82], [3.7, 5.9, 47.42], [0.01, 4.44, 46.66], [1.71, 5.9, 45.85], [4.45, 4.44, 44.53], [2.72, 5.9, 43.72], [0.99, 4.44, 42.92], [3.7, 5.9, 41.57], [0.01, 4.44, 40.77], [1.74, 5.9, 39.96], [4.45, 4.44, 38.62], [2.72, 5.9, 37.81], [0.99, 4.44, 37.01], [3.7, 5.9, 35.66], [0.01, 4.44, 34.86], [1.74, 5.9, 34.05], [4.42, 4.45, 32.72], [2.72, 5.91, 31.89], [0.96, 4.42, 31.13], [3.86, 5.97, 29.76], [0.07, 4.29, 28.96], [1.55, 6.01, 28.65]], "largest_force_eV_per_A": 0.034}, "notes_on_the_results": {"warnings": ["Alone, the slab of FeAs₂ has states deep in its gap, as a face that isn't fully reconstructed does. Its bare levels, the dipole and the work may therefore be far from a real surface's, and so may the line-up where the crystals hardly bond.", "The joined cell has next to no gap in r²SCAN, so the offsets depend on how the states there are filled."]}, "run_times": ["structure search with the learned potential PET-MAD and D3 (138 atoms): 347 s on 16 vCPUs (AMD EPYC).", "r²SCAN+rVV10 potentials and edges of a bulk crystal in our DFT code, 2 runs (6 to 44 atoms): 11 s each on 16 vCPUs (AMD EPYC).", "HSE06 band edges of a bulk crystal in our DFT code (44 atoms): 19 s on 60 vCPUs (AMD EPYC).", "HSE06 band edges of a bulk crystal in our DFT code (6 atoms): 8 s on 16 vCPUs (AMD EPYC).", "r²SCAN+rVV10 relaxation of a slab in our DFT code, 5 runs (66 to 138 atoms): 70 to 1,409 s each on 16 vCPUs (Intel Xeon).", "r²SCAN+rVV10 single point of a slab in our DFT code, 5 runs (66 to 138 atoms): 45 to 465 s each on 16 vCPUs (Intel Xeon)."]}